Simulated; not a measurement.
{"series": "Ordered monolayers: R = 11-aminoundecyl; bare Al(111); 4.15 molecules per nm²", "what_changes": "the head", "about": "These values are gathered from the members' own records, and the series may have further members that aren't given here. A pair of members is compared in the methods that have both. The methods disagree on it if two put it in opposite orders, each by more than any stated margin, and it's otherwise too close to tell if one is within that margin. Signs are counted likewise. A percentage is null where the mean size is within the margin. Agreement between methods doesn't show that they're right.", "quantities": [{"quantity": "the energy of the equation, per molecule, in eV", "methods_and_checks": ["Plane-wave PAW DFT in VASP 6.6.1, at 0 K with no vibrations. rev-vdW-DF2 relaxed the structures, and r²SCAN+rVV10, optB88-vdW and BEEF-vdW are single points on those. This slab is thin: in single points with six more planes, three layers bound 0.05 to 0.14 eV (3 to 4%) more weakly, and their changes of work function were up to 0.1 eV (8%) more negative. These calculations missed our marks against measured monolayers, as their changes of work function are off by 69 to 87%, mostly too negative, and their energies are unchecked. A second, harder search of 55 random layers found a packing over 0.1 eV lower for 3 of them, by up to 0.3 eV (16%). It moved their changes of work function, which depend strongly on the packing, by about 0.14 eV (12%) on average, and by up to 1.6 eV."], "members": [{"member": "R–PO(OH)₂ → RPO₃H* + ½ H₂", "rev-vdW-DF2": -3.42, "r²SCAN+rVV10": -3.45, "optB88-vdW": -4.0, "BEEF-vdW": -2.88}, {"member": "R–SH → RS* + ½ H₂", "rev-vdW-DF2": -2.15, "r²SCAN+rVV10": -2.09, "optB88-vdW": -2.56, "BEEF-vdW": -1.78}], "agreement": {"margin": 0.1, "all methods": {"on_each_member's_sign": {"agree": 2, "disagree": 0}, "on_each_pair's_order": {"agree": 1, "disagree": 0}}, "r²SCAN+rVV10 against rev-vdW-DF2": {"on_each_member's_sign": {"agree": 2, "disagree": 0}, "on_each_pair's_order": {"agree": 1, "disagree": 0}, "mean_difference": 0.015, "mean_absolute_difference_as_percent_of_the_mean_size": 1.6, "mean_absolute_difference_in_changes_between_members_as_percent_of_their_mean_size": 7.1}, "optB88-vdW against rev-vdW-DF2": {"on_each_member's_sign": {"agree": 2, "disagree": 0}, "on_each_pair's_order": {"agree": 1, "disagree": 0}, "mean_difference": -0.495, "mean_absolute_difference_as_percent_of_the_mean_size": 17.8, "mean_absolute_difference_in_changes_between_members_as_percent_of_their_mean_size": 13.4}, "BEEF-vdW against rev-vdW-DF2": {"on_each_member's_sign": {"agree": 2, "disagree": 0}, "on_each_pair's_order": {"agree": 1, "disagree": 0}, "mean_difference": 0.455, "mean_absolute_difference_as_percent_of_the_mean_size": 16.3, "mean_absolute_difference_in_changes_between_members_as_percent_of_their_mean_size": 13.4}}}, {"quantity": "the change of work function, in eV", "methods_and_checks": ["Plane-wave PAW DFT in VASP 6.6.1, at 0 K with no vibrations. rev-vdW-DF2 relaxed the structures, and r²SCAN+rVV10, optB88-vdW and BEEF-vdW are single points on those. This slab is thin: in single points with six more planes, three layers bound 0.05 to 0.14 eV (3 to 4%) more weakly, and their changes of work function were up to 0.1 eV (8%) more negative. These calculations missed our marks against measured monolayers, as their changes of work function are off by 69 to 87%, mostly too negative, and their energies are unchecked. A second, harder search of 55 random layers found a packing over 0.1 eV lower for 3 of them, by up to 0.3 eV (16%). It moved their changes of work function, which depend strongly on the packing, by about 0.14 eV (12%) on average, and by up to 1.6 eV."], "members": [{"member": "R–PO(OH)₂ → RPO₃H* + ½ H₂", "rev-vdW-DF2": -2.12, "r²SCAN+rVV10": -2.25, "optB88-vdW": -2.09, "BEEF-vdW": -2.04}, {"member": "R–SH → RS* + ½ H₂", "rev-vdW-DF2": -1.45, "r²SCAN+rVV10": -1.56, "optB88-vdW": -1.4, "BEEF-vdW": -1.35}], "agreement": {"margin": 0.3, "all methods": {"on_each_member's_sign": {"agree": 2, "disagree": 0}, "on_each_pair's_order": {"agree": 1, "disagree": 0}}, "r²SCAN+rVV10 against rev-vdW-DF2": {"on_each_member's_sign": {"agree": 2, "disagree": 0}, "on_each_pair's_order": {"agree": 1, "disagree": 0}, "mean_difference": -0.12, "mean_absolute_difference_as_percent_of_the_mean_size": 6.7, "mean_absolute_difference_in_changes_between_members_as_percent_of_their_mean_size": 3.0}, "optB88-vdW against rev-vdW-DF2": {"on_each_member's_sign": {"agree": 2, "disagree": 0}, "on_each_pair's_order": {"agree": 1, "disagree": 0}, "mean_difference": 0.04, "mean_absolute_difference_as_percent_of_the_mean_size": 2.2, "mean_absolute_difference_in_changes_between_members_as_percent_of_their_mean_size": 3.0}, "BEEF-vdW against rev-vdW-DF2": {"on_each_member's_sign": {"agree": 2, "disagree": 0}, "on_each_pair's_order": {"agree": 1, "disagree": 0}, "mean_difference": 0.09, "mean_absolute_difference_as_percent_of_the_mean_size": 5.0, "mean_absolute_difference_in_changes_between_members_as_percent_of_their_mean_size": 3.0}}}]}